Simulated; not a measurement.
{"material": "F-43m BAs(110) on F-43m ZnS(110)", "family": "junctions of semiconductors and insulators", "design": {"substrate": "ZnS", "film": "BAs", "fit": 1}, "method": "One abrupt interface between two stoichiometric slabs in vacuum, at 0 K, with the film strained to the substrate. Indices are on the axes of each space group's standard setting. Each crystal was relaxed beforehand in r²SCAN+rVV10 in VASP. The learned potential PET-MAD ranked its faces and endings, and with D3 chose the arrangement, and but for magnetic metals and some other magnets set the film's thinning and inner displacements and each slab's far face, which DFT holds as they are. r²SCAN+rVV10 in our DFT code (PAW, 480 eV, dipole correction) relaxed up to 6 Å on each side of the interface, and the same atoms of each slab alone, for up to three pairs of endings. The values are those of the pair with the highest work of separation less the cost of its two cuts, which is the potential's less what the bare slabs gain in DFT. Band edges are those of the unstrained bulk crystals in HSE06, plus any spin–orbit shift from r²SCAN in VASP, lined up by the atoms' potentials in each slab's middle, and followed to the interface along any field there.", "check_against_measurements": {"summary": "The valence offsets were compared with published measurements on 103 pairs, whatever face was measured, and the conduction offsets on 40, many of them derived from measured gaps. They were 0.91 and 0.93 eV off (root mean square). Half of the valence offsets were within 0.38 eV, but 19 missed by over 1 eV, and the worst by 3.9 eV. Sorted afterwards, those with a face that is said to be made neutral by a partly filled plane, or with a warning of a field, did no better than predicting no change, and those with a gap of over 6 eV were about 1.2 eV off. The work and the dipole are unchecked. About a fifth of the library was added after this comparison: most of its magnets, ordered alloys and semimetals, every crystal of over 24 atoms, and those with Pr, Nd or a noble gas.", "properties": {"valence offset": {"bar": "missed, with a mean error in a change of 0.92 eV, against a bar of 0.35 and 1.76 for predicting no change", "least_change_taken_as_resolved": "0.95 eV"}, "conduction offset": {"bar": "missed, with a mean error in a change of 0.70 eV, against a bar of 0.35 and 1.42 for predicting no change", "least_change_taken_as_resolved": "0.95 eV"}}}, "known_limit": "Our DFT code often warns that a k-mesh, which is shifted off Γ, lacks the crystal's symmetry. For 107 bulk crystals with that warning, the HSE06 gaps were within 0.1 eV of VASP's. Its effect on the slabs is untested.", "warnings": ["Nothing tests how far the two crystals would react in time, or whether this interface could be grown. Other faces, endings or oxygen contents can give very different values."], "substrate": {"formula": "ZnS", "space_group": "F-43m", "lattice_lengths_A": [5.37, 5.37, 5.37], "face": "(110)", "cells_in_the_ending": 1, "outer_planes_before_relaxing": "ZnS, ZnS at 1.9 Å", "on_the_relaxed_bare_face": "each element's outermost atom lies at a depth of 0.0 Å for S and 0.6 Å for Zn", "hse06_gap_eV": 3.4, "r2scan_rvv10_gap_without_spin_orbit_coupling_eV": 2.7, "spin_orbit_coupling_included": true, "bare_ionisation_energy_eV": 6.79, "bare_electron_affinity_eV": 3.39}, "film": {"formula": "BAs", "space_group": "F-43m", "lattice_lengths_A": [4.78, 4.78, 4.78], "face": "(110)", "cells_in_the_ending": 1, "outer_planes_before_relaxing": "BAs, BAs at 1.7 Å", "on_the_relaxed_bare_face": "each element's outermost atom lies at a depth of 0.0 Å for As and 0.6 Å for B", "note": "The lattice lengths are the unstrained crystal's, and the bare levels the strained film's.", "hse06_gap_eV": 1.75, "r2scan_rvv10_gap_without_spin_orbit_coupling_eV": 1.34, "spin_orbit_coupling_included": true, "bare_ionisation_energy_eV": 5.27, "bare_electron_affinity_eV": 3.51}, "fit": "4 cells of BAs(110) on 3 of ZnS(110), with [1-10] along [1-1-2], in 61.2 Å² and 172 atoms; the film is strained by −2.7% and −2.7% in the plane and +1.0% along its normal", "values": {"valence_offset_eV": 1.88, "conduction_offset_eV": 0.23, "work_of_separation_J_per_m2": 0.65, "shortest_distance_across_A": 1.95, "interface_dipole_eV": 0.36, "alignment": "staggered (type II), with the lower conduction edge in ZnS and the higher valence edge in BAs"}, "standard_errors": {}, "definitions": {"valence_offset_eV": "The film's valence edge less the substrate's.", "conduction_offset_eV": "The film's conduction edge less the substrate's.", "work_of_separation_J_per_m2": "The energy to part the interface into two relaxed slabs, with the film still strained.", "shortest_distance_across_A": "The shortest distance between an atom of the substrate and one of the film.", "interface_dipole_eV": "How far joining raises the film's levels against the substrate's, from where a common vacuum level puts them."}, "search": ["the learned potential PET-MAD, with D3's dispersion, relaxed 32 placings, and has a work of separation of 0.70 J/m² for this one", "ZnS ends, before relaxing and in one cell of its face, in ZnS, ZnS at 1.9 Å", "BAs ends, before relaxing and in one cell of its face, in BAs, BAs at 1.7 Å"], "other_endings": [], "bonding": "shortest distance across 1.95 Å (B–S, the film's atom first); contacts within 1.17 times their covalent radii and 0.7 Å of both atoms' shortest: B–S 3.3 per nm² at 1.95–1.99 Å, B–Zn 1.6 per nm² at 2.06 Å, As–S 1.6 per nm² at 2.23 Å, As–Zn 4.9 per nm² at 2.37–2.70 Å", "structure": {"cell_A": [[3.798, 5.37, 0.0], [-7.595, 5.37, 0.0], [0.0, 0.0, 56.0]], "symbols": "Zn S Zn S Zn S Zn S Zn S Zn S Zn S Zn S Zn S Zn S Zn S Zn S Zn S Zn S Zn S Zn S Zn S Zn S Zn S Zn S Zn S Zn S Zn S Zn S Zn S Zn S Zn S Zn S Zn S Zn S B As B As B As B As B As B As B As B As B As B As B As B As B As B As B As B As B As B As B As B As B As B As B As B As B As B As B As B As B As B As B As B As B As B As B As B As B As B As B As B As B As B As B As B As B As B As B As B As B As B As B As B As B As B As B As B As", "substrate_atoms": 60, "positions_from_the_learned_potential_A": [[-1.9, 8.44, 7.85], [-3.8, 4.12, 7.28], [-3.8, 5.37, 9.22], [-1.9, 6.71, 9.32], [-1.9, 8.07, 11.23], [-3.8, 9.42, 11.18], [-3.8, 5.37, 13.1], [-1.9, 6.71, 13.1], [-1.9, 8.06, 15.0], [-3.8, 4.03, 15.0], [-3.8, 5.37, 16.9], [-1.9, 6.71, 16.9], [-1.9, 8.06, 18.8], [-3.8, 9.4, 18.8], [-3.82, 5.32, 20.74], [-1.93, 6.66, 20.69], [-1.98, 7.97, 22.59], [-3.74, 9.41, 22.41], [-3.67, 4.44, 24.79], [-2.47, 6.63, 24.48], [1.9, 3.07, 7.85], [-3.8, 9.49, 7.28], [-3.8, 10.74, 9.22], [-5.7, 6.71, 9.32], [1.9, 2.7, 11.23], [0.0, 4.05, 11.18], [-3.8, 10.74, 13.1], [-5.7, 6.71, 13.1], [1.9, 2.69, 15.0], [-3.8, 9.4, 15.0], [0.0, 0.0, 16.9], [-5.7, 6.71, 16.9], [-5.7, 8.06, 18.8], [0.0, 4.03, 18.8], [0.03, 0.07, 20.6], [-5.67, 6.76, 20.75], [1.94, 2.82, 22.6], [-0.01, 4.18, 22.64], [-3.6, 10.59, 24.33], [-6.11, 7.14, 24.6], [-1.9, 3.07, 7.85], [-0.0, 4.12, 7.28], [0.0, 5.37, 9.22], [-1.9, 1.34, 9.32], [-1.9, 2.7, 11.23], [-3.8, 4.05, 11.18], [-0.0, 5.37, 13.1], [1.9, 6.71, 13.1], [-1.9, 2.69, 15.0], [-0.0, 4.03, 15.0], [-0.0, 5.37, 16.9], [1.9, 6.71, 16.9], [-1.9, 2.69, 18.8], [-3.8, 4.03, 18.8], [0.0, 5.4, 20.66], [-1.88, 1.36, 20.69], [-1.78, 2.69, 22.59], [-3.8, 3.82, 22.58], [-0.29, 5.61, 24.46], [-1.64, 1.18, 24.39], [3.17, 4.72, 48.16], [1.4, 3.96, 48.72], [-3.23, 7.24, 46.83], [-3.24, 9.26, 46.8], [-4.18, 9.93, 45.08], [1.5, 3.9, 45.1], [0.57, 4.55, 43.39], [-3.25, 9.26, 43.39], [-4.18, 9.92, 41.69], [1.5, 3.89, 41.69], [0.57, 4.55, 39.98], [-3.25, 9.26, 39.98], [-4.18, 9.92, 38.27], [1.5, 3.89, 38.27], [-3.23, 7.24, 36.57], [-3.25, 9.26, 36.57], [-4.18, 9.92, 34.86], [1.5, 3.89, 34.86], [0.57, 4.55, 33.15], [-3.25, 9.26, 33.15], [-4.18, 9.92, 31.45], [1.5, 3.89, 31.45], [0.59, 4.55, 29.75], [-3.26, 9.27, 29.74], [-4.13, 9.91, 27.98], [1.55, 3.86, 28.01], [0.28, 4.66, 26.71], [-3.12, 9.32, 26.27], [-0.63, 7.41, 48.16], [-2.39, 6.65, 48.72], [0.56, 4.56, 46.83], [0.56, 6.58, 46.8], [-0.38, 7.24, 45.08], [-2.3, 6.58, 45.1], [-3.23, 7.24, 43.39], [0.55, 6.58, 43.39], [-0.38, 7.24, 41.69], [-2.3, 6.58, 41.69], [-3.23, 7.24, 39.98], [0.55, 6.58, 39.98], [-0.38, 7.24, 38.27], [-2.3, 6.58, 38.27], [0.57, 4.55, 36.57], [0.55, 6.58, 36.57], [-0.38, 7.24, 34.86], [-2.3, 6.58, 34.86], [-3.23, 7.24, 33.15], [0.55, 6.58, 33.15], [-0.38, 7.24, 31.45], [-2.3, 6.58, 31.45], [-3.27, 7.24, 29.74], [0.56, 6.57, 29.79], [-0.47, 7.29, 28.22], [-2.32, 6.58, 28.04], [-3.09, 7.29, 26.19], [0.39, 6.64, 26.57], [1.27, 2.04, 48.16], [-0.49, 1.28, 48.72], [-5.13, 4.56, 46.83], [-5.14, 6.58, 46.8], [-6.08, 7.24, 45.08], [-0.4, 1.21, 45.1], [-1.33, 1.87, 43.39], [-5.15, 6.58, 43.39], [-6.08, 7.24, 41.69], [-0.4, 1.21, 41.69], [-1.33, 1.87, 39.98], [-5.15, 6.58, 39.98], [-6.08, 7.24, 38.27], [-0.4, 1.21, 38.27], [-5.13, 4.55, 36.57], [-5.15, 6.58, 36.57], [-6.08, 7.24, 34.86], [-0.4, 1.21, 34.86], [-1.33, 1.87, 33.15], [-5.15, 6.58, 33.15], [-6.08, 7.24, 31.45], [-0.4, 1.21, 31.45], [-1.31, 1.86, 29.69], [-5.17, 6.58, 29.76], [-6.08, 7.23, 28.02], [-0.39, 1.19, 27.91], [-1.52, 1.82, 26.24], [-4.98, 6.55, 26.43], [-2.53, 4.72, 48.16], [-4.29, 3.96, 48.72], [-1.33, 1.87, 46.83], [-1.34, 3.89, 46.8], [-2.28, 4.56, 45.08], [-4.2, 3.9, 45.1], [-5.13, 4.55, 43.39], [-1.35, 3.89, 43.39], [-2.28, 4.55, 41.69], [-4.2, 3.89, 41.69], [-5.13, 4.55, 39.98], [-1.35, 3.89, 39.98], [-2.28, 4.55, 38.27], [-4.2, 3.89, 38.27], [-1.33, 1.87, 36.57], [-1.35, 3.89, 36.57], [-2.28, 4.55, 34.86], [-4.2, 3.89, 34.86], [-5.13, 4.55, 33.15], [-1.35, 3.89, 33.15], [-2.28, 4.55, 31.45], [-4.2, 3.89, 31.45], [-5.15, 4.57, 29.78], [-1.32, 3.89, 29.75], [-2.27, 4.55, 28.08], [-4.19, 3.92, 28.12], [-4.99, 4.53, 26.38], [-1.49, 3.86, 26.25]], "relaxed_positions_A": [[-1.9, 8.44, 7.85], [-3.8, 4.12, 7.28], [-3.8, 5.37, 9.22], [-1.9, 6.71, 9.32], [-1.9, 8.07, 11.23], [-3.8, 9.42, 11.18], [-3.8, 5.37, 13.1], [-1.9, 6.71, 13.1], [-1.9, 8.06, 15.0], [-3.8, 4.03, 15.0], [-3.8, 5.37, 16.9], [-1.9, 6.71, 16.9], [-1.9, 8.06, 18.8], [-3.8, 9.4, 18.8], [-3.82, 5.31, 20.76], [-1.93, 6.66, 20.68], [-1.97, 7.97, 22.59], [-3.73, 9.42, 22.42], [-3.68, 4.4, 24.79], [-2.55, 6.63, 24.46], [1.9, 3.07, 7.85], [-3.8, 9.49, 7.28], [-3.8, 10.74, 9.22], [-5.7, 6.71, 9.32], [1.9, 2.7, 11.23], [0.0, 4.05, 11.18], [-3.8, 10.74, 13.1], [-5.7, 6.71, 13.1], [1.9, 2.69, 15.0], [-3.8, 9.4, 15.0], [0.0, 0.0, 16.9], [-5.7, 6.71, 16.9], [-5.7, 8.06, 18.8], [0.0, 4.03, 18.8], [0.04, 0.08, 20.6], [-5.66, 6.77, 20.76], [1.96, 2.82, 22.64], [-0.0, 4.19, 22.63], [-3.6, 10.6, 24.34], [-6.17, 7.21, 24.66], [-1.9, 3.07, 7.85], [-0.0, 4.12, 7.28], [0.0, 5.37, 9.22], [-1.9, 1.34, 9.32], [-1.9, 2.7, 11.23], [-3.8, 4.05, 11.18], [0.0, 5.37, 13.1], [1.9, 6.71, 13.1], [-1.9, 2.69, 15.0], [0.0, 4.03, 15.0], [0.0, 5.37, 16.9], [1.9, 6.71, 16.9], [-1.9, 2.69, 18.8], [-3.8, 4.03, 18.8], [0.01, 5.4, 20.66], [-1.87, 1.36, 20.68], [-1.75, 2.68, 22.6], [-3.79, 3.8, 22.57], [-0.37, 5.7, 24.38], [-1.65, 1.18, 24.37], [3.18, 4.72, 48.18], [1.41, 3.96, 48.74], [-3.23, 7.24, 46.85], [-3.24, 9.26, 46.82], [-4.17, 9.92, 45.1], [1.5, 3.9, 45.13], [0.57, 4.55, 43.42], [-3.24, 9.26, 43.41], [-4.18, 9.92, 41.71], [1.51, 3.89, 41.71], [0.57, 4.55, 40.0], [-3.24, 9.26, 40.0], [-4.18, 9.92, 38.29], [1.51, 3.89, 38.29], [-3.23, 7.23, 36.59], [-3.24, 9.26, 36.59], [-4.18, 9.92, 34.88], [1.51, 3.89, 34.88], [0.57, 4.55, 33.17], [-3.24, 9.26, 33.17], [-4.18, 9.92, 31.47], [1.51, 3.89, 31.47], [0.58, 4.55, 29.78], [-3.25, 9.26, 29.75], [-4.13, 9.9, 28.0], [1.54, 3.86, 28.05], [0.26, 4.65, 26.77], [-3.14, 9.32, 26.28], [-0.62, 7.41, 48.18], [-2.39, 6.64, 48.74], [0.57, 4.55, 46.85], [0.56, 6.58, 46.82], [-0.38, 7.24, 45.1], [-2.29, 6.58, 45.13], [-3.23, 7.23, 43.42], [0.56, 6.57, 43.41], [-0.38, 7.23, 41.71], [-2.29, 6.57, 41.71], [-3.23, 7.23, 40.0], [0.56, 6.57, 40.0], [-0.38, 7.23, 38.29], [-2.29, 6.57, 38.29], [0.57, 4.55, 36.59], [0.56, 6.57, 36.59], [-0.38, 7.23, 34.88], [-2.29, 6.57, 34.88], [-3.23, 7.23, 33.17], [0.56, 6.57, 33.17], [-0.38, 7.23, 31.47], [-2.29, 6.57, 31.47], [-3.26, 7.24, 29.76], [0.57, 6.57, 29.79], [-0.46, 7.28, 28.22], [-2.32, 6.58, 28.05], [-3.12, 7.3, 26.21], [0.35, 6.62, 26.51], [1.28, 2.04, 48.18], [-0.49, 1.27, 48.74], [-5.13, 4.55, 46.85], [-5.13, 6.58, 46.82], [-6.07, 7.24, 45.1], [-0.39, 1.21, 45.13], [-1.33, 1.86, 43.42], [-5.14, 6.57, 43.41], [-6.07, 7.23, 41.71], [-0.39, 1.2, 41.71], [-1.33, 1.86, 40.0], [-5.14, 6.57, 40.0], [-6.07, 7.23, 38.29], [-0.39, 1.2, 38.29], [-5.12, 4.55, 36.59], [-5.14, 6.57, 36.59], [-6.07, 7.23, 34.88], [-0.39, 1.2, 34.88], [-1.33, 1.86, 33.17], [-5.14, 6.57, 33.17], [-6.07, 7.23, 31.47], [-0.39, 1.2, 31.47], [-1.31, 1.86, 29.71], [-5.17, 6.57, 29.77], [-6.08, 7.22, 28.04], [-0.41, 1.18, 27.92], [-1.53, 1.81, 26.25], [-4.99, 6.56, 26.44], [-2.52, 4.72, 48.18], [-4.29, 3.96, 48.74], [-1.33, 1.87, 46.85], [-1.34, 3.89, 46.82], [-2.28, 4.55, 45.1], [-4.19, 3.9, 45.13], [-5.12, 4.55, 43.42], [-1.34, 3.89, 43.41], [-2.28, 4.55, 41.71], [-4.19, 3.89, 41.71], [-5.12, 4.55, 40.0], [-1.34, 3.89, 40.0], [-2.28, 4.55, 38.29], [-4.19, 3.89, 38.29], [-1.33, 1.86, 36.59], [-1.34, 3.89, 36.59], [-2.28, 4.55, 34.88], [-4.19, 3.89, 34.88], [-5.12, 4.55, 33.17], [-1.34, 3.89, 33.17], [-2.28, 4.55, 31.47], [-4.19, 3.89, 31.47], [-5.13, 4.56, 29.79], [-1.32, 3.88, 29.76], [-2.26, 4.56, 28.08], [-4.18, 3.92, 28.11], [-5.0, 4.55, 26.37], [-1.48, 3.84, 26.24]], "largest_force_eV_per_A": 0.064}, "run_times": ["structure search with the learned potential PET-MAD and D3 (172 atoms): 280 s on 16 vCPUs (Intel Xeon).", "r²SCAN+rVV10 potentials and edges of a bulk crystal in our DFT code, 2 runs (2 atoms): 4 s each on 16 vCPUs (AMD EPYC).", "HSE06 band edges of a bulk crystal in our DFT code, 2 runs (2 atoms): 8 to 9 s each on 16 vCPUs (Intel Xeon).", "r²SCAN+rVV10 relaxation of a slab in our DFT code, 3 runs (60 to 172 atoms): 45 to 586 s each on 16 vCPUs (AMD EPYC).", "r²SCAN+rVV10 single point of a slab in our DFT code, 3 runs (60 to 172 atoms): 17 to 192 s each on 16 vCPUs (AMD EPYC)."]}